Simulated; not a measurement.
{"formula": "Sc2P3N7", "space_group": "P-42_1m", "property": "lattice thermal conductivity", "of": {"temperature_K": 300}, "method": {"name": "the phonons' Boltzmann equation with three-phonon, four-phonon and isotope scattering, and wave-like tunnelling between branches, on forces from r²SCAN", "program": "The DFT code, phono3py 4.13 and FourPhonon 1.3, with our own scripts for the force constants", "known_error": "In our test of r²SCAN near 300 K on 44 crystals that are bonded in three dimensions, it lay typically 13% above single crystals' measured values and 50% above polycrystals', and one in ten was off by a factor of 2."}, "notes": ["The crystal is taken as perfectly ordered, and any mixing of its elements on one kind of site, as in a solid solution, would usually lower the conductivity, and greatly if their masses differ widely.", "The conductivity is a mean over directions, for the perfect lattice as it is at 0 K, whether or not that survives to this temperature.", "The force constants were fitted to the forces in 58 randomly displaced supercells, with Born charges found by perturbation theory with r²SCAN.", "The strongest bonds set the cubic forces' share, which says little of a loosely held atom.", "The carriers' medians are weighted by the heat that each mode carries, and that of the free path needn't be the product of the other two. These medians follow whichever modes still carry the heat, so more scattering can raise them.", "Branches are counted from the lowest at each wavevector.", "The phonons' mesh has 225 wavevectors, and a listed mode's share of the heat is that of all its equivalent wavevectors together. The modes nearest Γ also stand for the longer waves that the mesh misses, so their shares, and those of the lowest frequencies, depend on the mesh.", "Tunnelling between branches is in the conductivity, and is left out of the shares of the heat and of the medians.", "An element's sites are numbered in the order in which the structure lists them.", "Wavevectors q are in the reciprocal axes of the conventional cell.", "The remaining notes are on the crystal's structure and ground state.", "The gap in r²SCAN is typically 20 to 30% too narrow, by our tests."], "values": {"conductivity_W_per_m_K": 8.7, "conductivity_by_axis_W_per_m_K": {"a": 8.3, "b": 8.3, "c": 9.6}, "isotopically_pure_conductivity_W_per_m_K": 8.8, "conductivity_in_100_nm_grains_W_per_m_K": 5.4, "conductivity_by_axis_within_one_100_nm_grain_W_per_m_K": {"a": 5.5, "b": 5.5, "c": 5.2}, "frequency_below_which_heat_is_carried_in_100_nm_grains_cm-1": {"50%": 123, "90%": 408}, "percent_of_heat_by_the_lowest_three_branches_in_100_nm_grains": 57, "lattice_thermal_diffusivity_mm2_per_s": 3.7, "isochoric_heat_capacity_MJ_per_m3_K": 2.35, "heat_carriers": {"median_free_path_nm": 55, "median_speed_km_per_s": 5.7, "median_lifetime_ps": 11, "percent_of_heat_capacity_that_carries_half_the_heat": 0.41}, "frequency_below_which_heat_is_carried_cm-1": {"50%": 92, "90%": 278}, "percent_of_heat_by_frequency_cm-1": {"0 to 100": 58, "100 to 150": 21, "150 to 200": 4, "200 to 250": 5, "250 to 300": 4, "300 to 350": 2, "350 to 400": 1, "400 to 450": 1, "450 to 500": 1, "over 500": 4}, "percent_of_heat_by_branch": {"1": 15, "2": 35, "3": 21, "4": 7, "5": 2, "6": 1, "7 to 72": 19}, "modes_that_carry_the_most_heat": [{"branch": 2, "at": "q = (1/5, 0, 1/9)", "equivalent_wavevectors": 8, "frequency_cm-1": 76, "speed_km_per_s": 6.3, "lifetime_ps": 26, "percent_of_heat": 11.6}, {"branch": 2, "at": "q = (1/5, 0, 0)", "equivalent_wavevectors": 4, "frequency_cm-1": 60, "speed_km_per_s": 6.2, "lifetime_ps": 40, "percent_of_heat": 10.9}, {"branch": 3, "at": "q = (0, 0, 1/9)", "equivalent_wavevectors": 2, "frequency_cm-1": 77, "speed_km_per_s": 9.7, "lifetime_ps": 33, "percent_of_heat": 8.4}, {"branch": 3, "at": "q = (1/5, 0, 0)", "equivalent_wavevectors": 4, "frequency_cm-1": 93, "speed_km_per_s": 8.8, "lifetime_ps": 13, "percent_of_heat": 7.3}, {"branch": 1, "at": "q = (1/5, 0, 1/9)", "equivalent_wavevectors": 8, "frequency_cm-1": 70, "speed_km_per_s": 5.7, "lifetime_ps": 14, "percent_of_heat": 5.2}, {"branch": 2, "at": "q = (1/5, 1/5, 1/9)", "equivalent_wavevectors": 8, "frequency_cm-1": 86, "speed_km_per_s": 6.0, "lifetime_ps": 12, "percent_of_heat": 4.4}, {"branch": 4, "at": "q = (1/5, 1/5, 0)", "equivalent_wavevectors": 4, "frequency_cm-1": 132, "speed_km_per_s": 7.9, "lifetime_ps": 6.3, "percent_of_heat": 2.3}, {"branch": 3, "at": "q = (1/5, 0, 1/9)", "equivalent_wavevectors": 8, "frequency_cm-1": 102, "speed_km_per_s": 6.2, "lifetime_ps": 5.2, "percent_of_heat": 2.3}], "heat_capacity_weighted_anharmonic_linewidth_percent_of_frequency": 1.4, "cubic_forces_at_classical_thermal_displacements_percent_of_harmonic": 11, "four_phonon_percent_of_heat_carrying_phonons_scattering": 9, "tunnelling_percent_of_conductivity": 7}, "structure": {"cell": {"a": 7.218, "c": 4.793}, "sites": [["Sc", "4e", 0.1567, 0.6567, 0.4794], ["P", "2a", 0, 0, 0], ["P", "4e", 0.3562, 0.8562, 0.0384], ["N", "2c", 0, 0.5, 0.8105], ["N", "4e", 0.359, 0.859, 0.7095], ["N", "8f", 0.0901, 0.1597, 0.801]], "relaxed_in": "r²SCAN", "starting_structure": "a guess, made by putting other elements into another crystal's structure, and relaxing or resizing it with learned potentials"}, "ground_state": {"method": "r²SCAN", "program": "dft", "energy_above_hull_meV_per_atom": 0, "magnetic_order": "none"}, "notes_on_the_results": {"notes": ["The conductivity would be 9% higher without four-phonon scattering, and unchanged in the relaxation-time approximation.", "Our own correction for the longest sound waves, which phono3py's mesh samples poorly, gives 20% of the conductivity.", "The grains' walls are taken to scatter every phonon. The conductivity in grains includes 0.66 W/(m K) of tunnelling, which was calculated again with the walls' scattering added to the modes' widths. The values by axis within one grain include tunnelling.", "Tunnelling isn't calculated again for the mean values without four-phonon scattering and with one isotope of each element, but is held at 0.65 W/(m K).", "By the fitted force constants, the lowest optical mode at Γ is 141 cm⁻¹, with 46% of its kinetic energy on N (32% on N3 and 12% on N1), 43% on Sc and 11% on P; and the lowest mode of the waves that double the cell, at X, is 86 cm⁻¹, with 42% of its kinetic energy on N (27% on N3), 37% on Sc and 21% on P (14% on P2). A mode can be low because its atoms are heavy, so these shares needn't show which atom is held most loosely.", "A separate calculation of its harmonic spectrum, by frozen waves, found no imaginary mode at its own wavevectors."]}, "run_times": {"this_property": ["Drawing of randomly displaced supercells: 2 s on 4 vCPUs (AMD EPYC).", "r²SCAN single point, 58 runs: from 9 s (72 atoms, 2×2×2 k-mesh) to 28 s (96 atoms, 2×2×2 k-mesh) on 16 vCPUs (AMD EPYC), summing to 13 min.", "r²SCAN single point, 4 runs (72 atoms, 4 k-points): 14 to 16 s each on 4 vCPUs (AMD EPYC), summing to 60 s.", "r²SCAN DFPT permittivity and Born charges with their ground state (24 atoms, 48 k-points, further k-points of its own for the field's response): 12 s on 16 vCPUs (AMD EPYC).", "phono3py and FourPhonon, phonon Boltzmann transport with three-phonon scattering and randomly sampled four-phonon processes, after a fit of force constants to given forces (24 atoms, 225 three-phonon q-points): 5.4 min on 16 vCPUs (AMD EPYC).", "Together these used 5.0 vCPU-hours."]}}